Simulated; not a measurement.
{"material": "P6₃/mmc Sr(0001) on I4/mmm Bi₂O₂Se(103)", "family": "metals on semiconductors and insulators", "design": {"substrate": "Bi2O2Se", "film": "Sr", "fit": 1}, "method": "One abrupt interface between two stoichiometric slabs in vacuum, at 0 K, with the film strained to the substrate. Indices are on the axes of each space group's standard setting. Each crystal was relaxed beforehand in r²SCAN+rVV10 in VASP. The learned potential PET-MAD ranked its faces and endings, and with D3 chose the arrangement, and but for magnetic metals and some other magnets set the film's thinning and inner displacements and each slab's far face, which DFT holds as they are. r²SCAN+rVV10 in our DFT code (PAW, 480 eV, dipole correction) relaxed up to 6 Å on each side of the interface, and the same atoms of each slab alone, for up to three pairs of endings. The values are those of the pair with the highest work of separation less the cost of its two cuts, which is the potential's less what the bare slabs gain in DFT. Band edges are those of the unstrained bulk crystals in HSE06, plus any spin–orbit shift, lined up by the atoms' potentials in each slab's middle, and followed to the interface along any field there. The spin–orbit shifts of Bi₂O₂Se are HSE06's own, on that build. They're how far the whole zone's edges move, against the mean potential, when the coupling is turned on.", "check_against_measurements": {"summary": "The barriers were compared with published measurements on 249 pairs, whatever face was measured and with a pair's two barriers related by its measured gap, and were 0.45 eV off for electrons and 0.53 for holes (root mean square), with the largest misses on wide gaps. Their differences between two substrates under one metal beat predicting none, though for electrons only narrowly without the gaps of over 5 eV, but those between two metals on one substrate didn't: they were 0.44 eV off against 0.38, though 70% of those measured at 0.2 eV or more had the right sign. The works were compared with those of 62 pairs, mostly from liquid drops on ceramics or glass and then raised by 28% (the median by which the solid metals' calculated surface energies exceed their liquids' measured surface tensions), and were 0.76 J/m² too high on average, most of all on nitrides, SiC and diamond, and their differences were worse than predicting none (1.04 against 0.54 J/m²). The dipole is unchecked. Where two metals' barriers were calculated to differ by 0.65 eV or more, the measured difference was typically a third of that, so a ranking of metals is the calculation's, and may not hold in real contacts. The 25 electron barriers that were calculated at 0.6 eV or less, with 1.5 eV or more for holes, were 0.5 eV too low on average. About a fifth of the library was added after this comparison: most of its magnets, ordered alloys and semimetals, every crystal of over 24 atoms, and those with Pr, Nd or a noble gas. Eleven electron barriers with those metals, seven of them Cr's, were then 0.77 eV off, or 0.43 without Cr on BN, which was 2.2 eV too low. Three more were stopped unfinished.", "properties": {"electron barrier": {"bar": "missed, with an error in a change of substrate of 0.63 eV, against a bar of 0.40 and 1.31 for predicting no change", "least_change_taken_as_resolved": "0.65 eV"}, "hole barrier": {"bar": "missed, with an error in a change of substrate of 0.80 eV, against a bar of 0.40 and 1.71 for predicting no change", "least_change_taken_as_resolved": "0.8 eV"}}, "failed": {"a barrier's change between two metals on one substrate": "an error of 0.44 eV, against a bar of 0.40 and 0.38 for predicting no change", "work of separation": "an error in a change of 1.04 J/m², against a bar of 0.45 and 0.54 for predicting no change"}}, "known_limit": "Against measurements of liquid metals on crystals with a gap, this method's works of separation did worse than predicting no change. They are those of ideal, clean faces, and can be many times the measured ones, above all on diamond, SiC and nitrides. Our DFT code often warns that a k-mesh, which is shifted off Γ, lacks the crystal's symmetry. For 107 bulk crystals with that warning, the HSE06 gaps were within 0.1 eV of VASP's. Its effect on the slabs is untested.", "warnings": ["Nothing tests how far the two crystals would react in time, or whether this interface could be grown. Other faces, endings or oxygen contents can give very different values."], "caution": "Some of these results are doubtful; see the notes after them.", "substrate": {"formula": "Bi2O2Se", "space_group": "I4/mmm", "lattice_lengths_A": [3.884, 3.884, 12.224], "face": "(103)", "cells_in_the_ending": 1, "outer_planes_before_relaxing": "O, BiSe at 0.6 Å, Bi at 0.9 Å, O at 1.4 Å", "on_the_relaxed_bare_face": "each element's outermost atom lies at a depth of 0.0 Å for O, 0.6 Å for Bi and 0.8 Å for Se", "hse06_gap_eV": 0.86, "r2scan_rvv10_gap_without_spin_orbit_coupling_eV": 0.85, "spin_orbit_coupling_included": true, "bare_ionisation_energy_eV": 5.48, "bare_electron_affinity_eV": 4.62}, "film": {"formula": "Sr", "space_group": "P6_3/mmc", "lattice_lengths_A": [4.275, 4.275, 7.102], "face": "(0001)", "cells_in_the_ending": 1, "outer_planes_before_relaxing": "Sr, Sr at 3.6 Å", "note": "The lattice lengths are the unstrained crystal's, and the bare levels the strained film's.", "bare_work_function_eV": 2.73}, "fit": "6 cells of Sr(0001) on 3 of Bi₂O₂Se(103), with [1-210] along [3-1-1], in 98.4 Å² and 144 atoms; the film is strained by +3.9% and −0.2% in the plane and −0.6% along its normal", "values": {"electron_barrier_eV": null, "hole_barrier_eV": null, "work_of_separation_J_per_m2": 1.85, "shortest_distance_across_A": 2.32, "interface_dipole_eV": null}, "standard_errors": {"electron_barrier_eV": null, "hole_barrier_eV": null, "interface_dipole_eV": null}, "definitions": {"electron_barrier_eV": "The substrate's conduction edge less the Fermi level.", "hole_barrier_eV": "The Fermi level less the substrate's valence edge.", "work_of_separation_J_per_m2": "The energy to part the interface into two relaxed slabs, with the film still strained.", "shortest_distance_across_A": "The shortest distance between an atom of the substrate and one of the film.", "interface_dipole_eV": "How far joining raises the film's levels against the substrate's, from where a common vacuum level puts them.", "standard_errors": "Rough allowances for tied endings, a field in a slab, charge in r²SCAN's bands or a semimetal's gap on the k-mesh. They aren't statistical, and leave out the method's own error."}, "search": ["the learned potential PET-MAD, with D3's dispersion, relaxed 32 placings, and has a work of separation of 1.77 J/m² for this one", "Bi₂O₂Se ends, before relaxing and in one cell of its face, in O, BiSe at 0.6 Å, Bi at 0.9 Å, O at 1.4 Å", "Sr ends, before relaxing and in one cell of its face, in Sr, Sr at 3.6 Å"], "other_endings": [], "bonding": "shortest distance across 2.32 Å (Sr–O, the film's atom first); contacts within 1.17 times their covalent radii and 0.7 Å of both atoms' shortest: Sr–O 5.1 per nm² at 2.32–2.42 Å, Sr–Se 5.1 per nm² at 2.95–3.15 Å, Sr–Bi 1.0 per nm² at 3.42 Å", "structure": {"cell_A": [[1.942, 8.444, 0.0], [-11.653, 0.0, 0.0], [0.0, 0.0, 48.0]], "symbols": "O Bi Se Bi O O Bi Se Bi O O Bi Se Bi O O Bi Se Bi O O Bi Se Bi O O Bi Se Bi O O Bi Se Bi O O Bi Se Bi O O Bi Se Bi O O Bi Se Bi O O Bi Se Bi O O Bi Se Bi O O Bi Se Bi O O Bi Se Bi O O Bi Se Bi O O Bi Se Bi O O Bi Se Bi O O Bi Se Bi O O Bi Se Bi O O Bi Se Bi O O Bi Se Bi O O Bi Se Bi O O Bi Se Bi O O Bi Se Bi O Sr Sr Sr Sr Sr Sr Sr Sr Sr Sr Sr Sr Sr Sr Sr Sr Sr Sr Sr Sr Sr Sr Sr Sr", "substrate_atoms": 120, "positions_from_the_learned_potential_A": [[-5.86, 6.69, 7.02], [-5.85, 4.45, 7.55], [-7.78, 1.99, 7.82], [-7.85, 7.52, 7.86], [-7.79, 5.38, 8.36], [-5.84, 4.14, 9.75], [-5.83, 1.85, 10.15], [-5.8, 7.63, 10.38], [-7.78, 4.98, 10.7], [-7.78, 2.8, 11.17], [-5.83, 1.41, 12.53], [-7.77, 7.6, 13.07], [-5.83, 4.96, 13.24], [-7.77, 2.32, 13.4], [-7.77, 0.07, 13.94], [-7.77, 7.17, 15.35], [-7.77, 4.92, 15.88], [-5.83, 2.28, 16.05], [-5.83, 8.08, 16.22], [-5.83, 5.83, 16.75], [-7.77, 4.49, 18.16], [-7.77, 2.24, 18.69], [-7.77, 8.04, 18.86], [-5.83, 5.4, 19.03], [-5.83, 3.15, 19.56], [-7.77, 1.81, 20.97], [-5.83, 8.0, 21.5], [-7.77, 5.36, 21.67], [-5.83, 2.72, 21.84], [-5.83, 0.47, 22.37], [-5.75, 7.55, 23.78], [-5.8, 5.4, 24.18], [-7.75, 2.46, 24.43], [-5.83, 0.17, 24.55], [-7.67, 6.06, 25.18], [-5.75, 4.67, 26.77], [-5.69, 2.58, 27.38], [-5.52, 7.93, 28.28], [-7.8, 5.51, 27.28], [-7.96, 3.44, 28.07], [-1.97, 6.69, 7.02], [-1.97, 4.45, 7.55], [-3.9, 1.99, 7.82], [-3.96, 7.52, 7.86], [-3.9, 5.38, 8.36], [-1.95, 4.14, 9.75], [-1.95, 1.85, 10.15], [-1.92, 7.63, 10.38], [-3.9, 4.98, 10.7], [-3.89, 2.8, 11.17], [-1.94, 1.41, 12.53], [-3.88, 7.6, 13.07], [-1.94, 4.96, 13.24], [-3.88, 2.32, 13.4], [-3.88, 0.07, 13.94], [-3.88, 7.17, 15.35], [-3.88, 4.92, 15.88], [-1.94, 2.28, 16.05], [-1.94, 8.08, 16.22], [-1.94, 5.83, 16.75], [-3.88, 4.49, 18.16], [-3.88, 2.24, 18.69], [-3.88, 8.04, 18.86], [-1.94, 5.4, 19.03], [-1.94, 3.15, 19.56], [-3.88, 1.81, 20.97], [-1.94, 8.0, 21.5], [-3.88, 5.36, 21.67], [-1.94, 2.72, 21.84], [-1.94, 0.47, 22.37], [-1.96, 7.54, 23.79], [-1.91, 5.33, 24.25], [-3.94, 2.48, 24.36], [-1.96, 0.21, 24.61], [-3.85, 6.19, 25.28], [-1.93, 4.55, 26.56], [-2.62, 2.49, 27.59], [-1.75, 7.88, 28.09], [-3.74, 5.83, 27.4], [-5.72, 2.71, 29.72], [-9.74, 6.69, 7.02], [-9.73, 4.45, 7.55], [-0.01, 1.99, 7.82], [-0.08, 7.52, 7.86], [-0.02, 5.38, 8.36], [-9.72, 4.14, 9.75], [-9.72, 1.85, 10.15], [-9.69, 7.63, 10.38], [-0.01, 4.98, 10.7], [-0.01, 2.8, 11.17], [-9.71, 1.41, 12.53], [-0.0, 7.6, 13.07], [-9.71, 4.96, 13.24], [-0.0, 2.32, 13.4], [-0.0, 0.07, 13.94], [-0.0, 7.17, 15.35], [-0.0, 4.92, 15.88], [-9.71, 2.28, 16.05], [-9.71, 8.08, 16.22], [-9.71, 5.83, 16.75], [-0.0, 4.49, 18.16], [-0.0, 2.24, 18.69], [-0.0, 8.04, 18.86], [-9.71, 5.4, 19.03], [-9.71, 3.15, 19.56], [-0.0, 1.81, 20.97], [-9.71, 8.0, 21.5], [0.0, 5.36, 21.67], [-9.71, 2.72, 21.84], [-9.71, 0.47, 22.37], [-9.75, 7.6, 23.86], [-9.69, 5.43, 24.24], [-0.02, 2.46, 24.45], [-9.73, 0.48, 24.67], [-0.06, 6.1, 25.2], [-9.69, 4.89, 26.39], [-9.58, 1.88, 27.95], [-9.67, 7.85, 28.8], [0.06, 5.25, 27.3], [0.49, 3.4, 28.43], [-4.84, 7.21, 40.98], [-7.31, 7.59, 37.56], [-4.87, 7.23, 34.09], [-7.33, 7.73, 30.6], [-2.58, 0.17, 40.98], [-5.05, 0.56, 37.56], [-2.61, 0.33, 34.02], [-5.35, 0.46, 30.34], [-10.02, 1.58, 40.98], [-0.84, 1.96, 37.56], [-10.01, 1.67, 34.09], [-0.46, 2.17, 30.19], [-5.81, 2.99, 40.98], [-8.28, 3.37, 37.56], [-5.84, 3.03, 34.17], [-7.91, 3.36, 30.44], [-1.6, 4.4, 40.98], [-4.08, 4.78, 37.56], [-1.6, 4.51, 34.02], [-4.08, 4.19, 30.48], [-9.05, 5.8, 40.98], [0.13, 6.19, 37.56], [-9.09, 5.88, 34.07], [-0.11, 6.59, 30.43]], "relaxed_positions_A": [[-5.86, 6.69, 7.02], [-5.85, 4.45, 7.55], [-7.78, 1.99, 7.82], [-7.85, 7.52, 7.86], [-7.79, 5.38, 8.36], [-5.84, 4.14, 9.75], [-5.83, 1.85, 10.15], [-5.8, 7.63, 10.38], [-7.78, 4.98, 10.7], [-7.78, 2.8, 11.17], [-5.83, 1.41, 12.53], [-7.77, 7.6, 13.07], [-5.83, 4.96, 13.24], [-7.77, 2.32, 13.4], [-7.77, 0.07, 13.94], [-7.77, 7.17, 15.35], [-7.77, 4.92, 15.88], [-5.83, 2.28, 16.05], [-5.83, 8.08, 16.22], [-5.83, 5.83, 16.75], [-7.77, 4.49, 18.16], [-7.77, 2.24, 18.69], [-7.77, 8.04, 18.86], [-5.83, 5.4, 19.03], [-5.83, 3.15, 19.56], [-7.77, 1.81, 20.97], [-5.83, 8.0, 21.5], [-7.77, 5.36, 21.67], [-5.83, 2.72, 21.84], [-5.83, 0.47, 22.37], [-5.76, 7.54, 23.77], [-5.81, 5.4, 24.29], [-7.75, 2.47, 24.4], [-5.82, 0.16, 24.57], [-7.68, 6.12, 25.21], [-5.77, 4.72, 26.73], [-5.66, 2.6, 27.37], [-5.58, 8.05, 27.98], [-7.8, 5.55, 27.34], [-7.91, 3.47, 28.04], [-1.97, 6.69, 7.02], [-1.97, 4.45, 7.55], [-3.9, 1.99, 7.82], [-3.96, 7.52, 7.86], [-3.9, 5.38, 8.36], [-1.95, 4.14, 9.75], [-1.95, 1.85, 10.15], [-1.92, 7.63, 10.38], [-3.9, 4.98, 10.7], [-3.89, 2.8, 11.17], [-1.94, 1.41, 12.53], [-3.88, 7.6, 13.07], [-1.94, 4.96, 13.24], [-3.88, 2.32, 13.4], [-3.88, 0.07, 13.94], [-3.88, 7.17, 15.35], [-3.88, 4.92, 15.88], [-1.94, 2.28, 16.05], [-1.94, 8.08, 16.22], [-1.94, 5.83, 16.75], [-3.88, 4.49, 18.16], [-3.88, 2.24, 18.69], [-3.88, 8.04, 18.86], [-1.94, 5.4, 19.03], [-1.94, 3.15, 19.56], [-3.88, 1.81, 20.97], [-1.94, 8.0, 21.5], [-3.88, 5.36, 21.67], [-1.94, 2.72, 21.84], [-1.94, 0.47, 22.37], [-1.97, 7.54, 23.78], [-1.93, 5.34, 24.32], [-3.93, 2.48, 24.32], [-1.96, 0.26, 24.63], [-3.85, 6.19, 25.28], [-1.94, 4.6, 26.61], [-2.53, 2.52, 27.57], [-1.84, 8.0, 27.96], [-3.78, 5.89, 27.45], [-5.71, 2.64, 29.63], [-9.74, 6.69, 7.02], [-9.73, 4.45, 7.55], [-0.01, 1.99, 7.82], [-0.08, 7.52, 7.86], [-0.02, 5.38, 8.36], [-9.72, 4.14, 9.75], [-9.72, 1.85, 10.15], [-9.69, 7.63, 10.38], [-0.01, 4.98, 10.7], [-0.01, 2.8, 11.17], [-9.71, 1.41, 12.53], [0.0, 7.6, 13.07], [-9.71, 4.96, 13.24], [0.0, 2.32, 13.4], [0.0, 0.07, 13.94], [0.0, 7.17, 15.35], [0.0, 4.92, 15.88], [-9.71, 2.28, 16.05], [-9.71, 8.08, 16.22], [-9.71, 5.83, 16.75], [0.0, 4.49, 18.16], [0.0, 2.24, 18.69], [0.0, 8.04, 18.86], [-9.71, 5.4, 19.03], [-9.71, 3.15, 19.56], [0.0, 1.81, 20.97], [-9.71, 8.0, 21.5], [0.0, 5.36, 21.67], [-9.71, 2.72, 21.84], [-9.71, 0.47, 22.37], [-9.74, 7.59, 23.85], [-9.71, 5.43, 24.28], [-0.01, 2.45, 24.43], [-9.72, 0.39, 24.65], [-0.07, 6.09, 25.21], [-9.69, 4.96, 26.44], [-9.59, 1.96, 27.8], [-9.72, 8.05, 28.51], [0.05, 5.33, 27.35], [0.48, 3.44, 28.32], [-4.86, 7.25, 40.96], [-7.33, 7.63, 37.54], [-4.85, 7.2, 33.97], [-7.41, 7.75, 30.36], [-2.59, 0.21, 40.96], [-5.07, 0.59, 37.54], [-2.6, 0.4, 34.02], [-5.51, 0.36, 30.26], [-10.04, 1.62, 40.96], [-0.86, 2.0, 37.54], [-9.98, 1.65, 34.05], [-0.33, 2.3, 30.18], [-5.83, 3.02, 40.96], [-8.3, 3.41, 37.54], [-5.86, 3.01, 34.2], [-7.89, 3.34, 30.41], [-1.62, 4.43, 40.96], [-4.1, 4.82, 37.54], [-1.55, 4.56, 33.99], [-4.05, 4.01, 30.54], [-9.07, 5.84, 40.96], [0.11, 6.22, 37.54], [-9.08, 5.88, 33.98], [-0.08, 6.95, 30.36]], "largest_force_eV_per_A": 0.048}, "notes_on_the_results": {"warnings": ["The Fermi level has reached r²SCAN's own conduction band, whose carriers hold it back, so the barriers are less sure. The edges are read just behind the relaxed atoms.", "The joined cell has rearranged, moving an atom of O in Bi₂O₂Se by 2.6 Å, and another search could end elsewhere.", "The crystals have begun to react or mix, and the values include that. These atoms have lost at least half of their shortest bonds to their own crystal, and are bonded to the other: 1 Bi of Bi₂O₂Se (from O to Sr) and 1 O of Bi₂O₂Se (from Bi to Sr).", "The comparison with measurements had no search of the whole zone, and took every spin–orbit shift from r²SCAN, so it doesn't test how the edges of Bi₂O₂Se are found here."], "why_null": "Values of electron_barrier_eV, hole_barrier_eV and interface_dipole_eV that aren't known to be sound are left out."}, "run_times": ["structure search with the learned potential PET-MAD and D3 (144 atoms): 545 s on 16 vCPUs (AMD EPYC).", "r²SCAN+rVV10 potentials and edges of a bulk crystal in our DFT code (5 atoms): 5 s on 16 vCPUs (AMD EPYC).", "HSE06 band edges of a bulk crystal in our DFT code (5 atoms): 6 s on 16 vCPUs (AMD EPYC).", "r²SCAN+rVV10 relaxation of a slab in our DFT code, 2 runs (120 to 144 atoms): 106 to 340 s each on 16 vCPUs (AMD EPYC).", "r²SCAN+rVV10 single point of a slab in our DFT code (144 atoms): 213 s on 60 vCPUs (Intel Xeon).", "r²SCAN+rVV10 single point of a slab in our DFT code (120 atoms): 361 s on 16 vCPUs (AMD EPYC).", "r²SCAN+rVV10 relaxation of a slab in our DFT code (24 atoms): 55 s on 16 vCPUs (Intel Xeon).", "r²SCAN+rVV10 single point of a slab in our DFT code (24 atoms): 85 s on 16 vCPUs (AMD EPYC).", "HSE06 band edges of Bi₂O₂Se, at listed points and over the zone, in our DFT code (5 atoms): 14 s on 16 vCPUs (AMD EPYC).", "HSE06 band edges of Bi₂O₂Se over the zone, without and with spin–orbit coupling, each started from r²SCAN, in our DFT code (5 atoms): 34 s on 16 vCPUs (Intel Xeon)."]}